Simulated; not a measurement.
{"material": "Fm-3m La(111) on C2/m Sc₂Si₂O₇(110)", "family": "metals on semiconductors and insulators", "design": {"substrate": "Sc2Si2O7", "film": "La Fm-3m", "fit": 1}, "method": "One abrupt interface between two stoichiometric slabs in vacuum, at 0 K, with the film strained to the substrate. Indices are on the axes of each space group's standard setting. Each crystal was relaxed beforehand in r²SCAN+rVV10 in VASP. The learned potential PET-MAD ranked its faces and endings, and with D3 chose the arrangement, and but for magnetic metals and some other magnets set the film's thinning and inner displacements and each slab's far face, which DFT holds as they are. r²SCAN+rVV10 in our DFT code (PAW, 480 eV, dipole correction) relaxed up to 6 Å on each side of the interface, and the same atoms of each slab alone, for up to three pairs of endings. The values are those of the pair with the highest work of separation less the cost of its two cuts, which is the potential's less what the bare slabs gain in DFT. Band edges are those of the unstrained bulk crystals in HSE06, plus any spin–orbit shift from r²SCAN in VASP, lined up by the atoms' potentials in each slab's middle, and followed to the interface along any field there.", "check_against_measurements": {"summary": "The barriers were compared with published measurements on 249 pairs, whatever face was measured and with a pair's two barriers related by its measured gap, and were 0.45 eV off for electrons and 0.53 for holes (root mean square), with the largest misses on wide gaps. Their differences between two substrates under one metal beat predicting none, though for electrons only narrowly without the gaps of over 5 eV, but those between two metals on one substrate didn't: they were 0.44 eV off against 0.38, though 70% of those measured at 0.2 eV or more had the right sign. The works were compared with those of 62 pairs, mostly from liquid drops on ceramics or glass and then raised by 28% (the median by which the solid metals' calculated surface energies exceed their liquids' measured surface tensions), and were 0.76 J/m² too high on average, most of all on nitrides, SiC and diamond, and their differences were worse than predicting none (1.04 against 0.54 J/m²). The dipole is unchecked. Where two metals' barriers were calculated to differ by 0.65 eV or more, the measured difference was typically a third of that, so a ranking of metals is the calculation's, and may not hold in real contacts. The 25 electron barriers that were calculated at 0.6 eV or less, with 1.5 eV or more for holes, were 0.5 eV too low on average. About a fifth of the library was added after this comparison: most of its magnets, ordered alloys and semimetals, every crystal of over 24 atoms, and those with Pr, Nd or a noble gas. Eleven electron barriers with those metals, seven of them Cr's, were then 0.77 eV off, or 0.43 without Cr on BN, which was 2.2 eV too low. Three more were stopped unfinished.", "properties": {"electron barrier": {"bar": "missed, with an error in a change of substrate of 0.63 eV, against a bar of 0.40 and 1.31 for predicting no change", "least_change_taken_as_resolved": "0.65 eV"}, "hole barrier": {"bar": "missed, with an error in a change of substrate of 0.80 eV, against a bar of 0.40 and 1.71 for predicting no change", "least_change_taken_as_resolved": "0.8 eV"}}, "failed": {"a barrier's change between two metals on one substrate": "an error of 0.44 eV, against a bar of 0.40 and 0.38 for predicting no change", "work of separation": "an error in a change of 1.04 J/m², against a bar of 0.45 and 0.54 for predicting no change"}}, "known_limit": "Against measurements of liquid metals on crystals with a gap, this method's works of separation did worse than predicting no change. They are those of ideal, clean faces, and can be many times the measured ones, above all on diamond, SiC and nitrides.", "warnings": ["Nothing tests how far the two crystals would react in time, or whether this interface could be grown. Other faces, endings or oxygen contents can give very different values."], "caution": "Some of these results are doubtful; see the notes after them.", "substrate": {"formula": "Sc2Si2O7", "space_group": "C2/m", "lattice_lengths_A": [6.513, 8.496, 4.681], "face": "(110)", "cells_in_the_ending": 1, "outer_planes_before_relaxing": "O₂, Sc at 0.4 Å, Si at 0.9 Å, O at 1.6 Å", "on_the_relaxed_bare_face": "each element's outermost atom lies at a depth of 0.0 Å for O, 0.7 Å for Sc and 0.9 Å for Si", "hse06_gap_eV": 6.39, "r2scan_rvv10_gap_without_spin_orbit_coupling_eV": 4.94, "spin_orbit_coupling_included": false, "bare_ionisation_energy_eV": 8.66, "bare_electron_affinity_eV": 2.27}, "film": {"formula": "La", "space_group": "Fm-3m", "lattice_lengths_A": [5.255, 5.255, 5.255], "face": "(111)", "cells_in_the_ending": 1, "outer_planes_before_relaxing": "La, La at 3.0 Å", "note": "The lattice lengths are the unstrained crystal's, and the bare levels the strained film's.", "bare_work_function_eV": 3.39}, "fit": "6 cells of La(111) on 3 of Sc₂Si₂O₇(110), with [10-1] along [1-1-2], in 74.5 Å² and 156 atoms; the film is strained by +4.8% and −0.9% in the plane and −1.7% along its normal", "values": {"electron_barrier_eV": 1.05, "hole_barrier_eV": 5.33, "work_of_separation_J_per_m2": 1.33, "shortest_distance_across_A": 2.42, "interface_dipole_eV": 0.06}, "standard_errors": {}, "definitions": {"electron_barrier_eV": "The substrate's conduction edge less the Fermi level.", "hole_barrier_eV": "The Fermi level less the substrate's valence edge.", "work_of_separation_J_per_m2": "The energy to part the interface into two relaxed slabs, with the film still strained.", "shortest_distance_across_A": "The shortest distance between an atom of the substrate and one of the film.", "interface_dipole_eV": "How far joining raises the film's levels against the substrate's, from where a common vacuum level puts them."}, "search": ["the learned potential PET-MAD, with D3's dispersion, relaxed 32 placings, and has a work of separation of 1.34 J/m² for this one", "Sc₂Si₂O₇ ends, before relaxing and in one cell of its face, in O₂, Sc at 0.4 Å, Si at 0.9 Å, O at 1.6 Å"], "other_endings": [], "bonding": "shortest distance across 2.42 Å (La–O, the film's atom first); contacts within 1.17 times their covalent radii and 0.7 Å of both atoms' shortest: La–O 12.1 per nm² at 2.42–2.95 Å, La–Sc 1.3 per nm² at 3.51 Å", "structure": {"cell_A": [[-5.398, 5.304, 0.0], [-8.645, -5.304, 0.0], [0.0, 0.0, 43.2]], "symbols": "O O Sc Si O O O Si Sc O O O O Sc Si O O O Si Sc O O O O Sc Si O O O Si Sc O O O O Sc Si O O O Si Sc O O O O Sc Si O O O Si Sc O O O O Sc Si O O O Si Sc O O O O Sc Si O O O Si Sc O O O O Sc Si O O O Si Sc O O O O Sc Si O O O Si Sc O O O O Sc Si O O O Si Sc O O O O Sc Si O O O Si Sc O O O O Sc Si O O O Si Sc O O La La La La La La La La La La La La La La La La La La La La La La La La", "substrate_atoms": 132, "positions_from_the_learned_potential_A": [[-6.74, 0.29, 6.79], [-9.76, 2.59, 6.55], [-2.94, -1.47, 7.22], [-5.98, 1.57, 7.43], [-7.08, 2.56, 8.2], [-5.01, 1.01, 8.63], [-3.58, -1.16, 9.09], [-4.47, 0.02, 9.78], [-7.57, 2.89, 10.22], [-6.45, 4.66, 10.56], [-8.23, 0.98, 10.73], [-6.17, 2.13, 11.71], [-3.3, -1.5, 11.71], [-6.83, 0.2, 12.14], [-5.24, 3.16, 12.57], [-6.17, 4.28, 13.32], [-9.17, 2.3, 13.72], [-7.49, 0.33, 14.12], [-8.42, 1.45, 14.86], [-6.83, 4.41, 15.29], [-4.96, 0.81, 15.72], [-7.49, 2.48, 15.72], [-5.45, 3.63, 16.8], [-2.59, -0.0, 16.8], [-6.11, 1.7, 17.23], [-3.81, -0.65, 17.66], [-9.42, 0.47, 18.4], [-3.06, -1.5, 18.8], [-6.78, 1.83, 19.2], [-7.7, 2.95, 19.94], [-5.4, 0.61, 20.38], [-8.91, 2.31, 20.83], [-6.78, 3.97, 20.84], [-4.03, -0.16, 21.83], [-6.5, 1.46, 21.99], [-5.39, 3.23, 22.28], [-7.77, 0.8, 22.75], [-8.65, 1.95, 23.5], [-2.63, -0.16, 23.93], [-5.94, 3.6, 24.34], [-1.65, -0.72, 25.08], [-9.3, 2.22, 25.4], [-7.96, 3.64, 26.06], [-5.38, 0.39, 25.73], [-2.05, 0.29, 6.79], [-5.08, 2.59, 6.55], [-12.3, -1.47, 7.22], [-9.94, -3.74, 7.43], [-11.05, -2.75, 8.2], [-8.98, -4.29, 8.63], [-4.29, 4.14, 9.09], [-13.83, 0.02, 9.78], [-11.53, -2.42, 10.22], [-10.41, -0.65, 10.56], [-3.55, 0.98, 10.73], [-10.13, -3.17, 11.71], [-4.02, 3.8, 11.71], [-2.15, 0.2, 12.14], [-9.2, -2.15, 12.57], [-10.13, -1.03, 13.32], [-4.49, 2.3, 13.72], [-2.81, 0.33, 14.12], [-3.74, 1.45, 14.86], [-10.8, -0.89, 15.29], [-8.92, -4.5, 15.72], [-2.81, 2.48, 15.72], [-9.42, -1.67, 16.8], [-11.95, -0.0, 16.8], [-10.08, -3.6, 17.23], [-13.17, -0.65, 17.66], [-4.74, 0.47, 18.4], [-12.42, -1.5, 18.8], [-2.1, 1.83, 19.2], [-3.02, 2.95, 19.94], [-0.72, 0.61, 20.38], [-4.24, 2.31, 20.83], [-10.75, -1.34, 20.84], [-13.36, -0.17, 21.87], [-1.82, 1.44, 22.01], [-9.35, -2.08, 22.28], [-3.13, 0.84, 22.75], [-4.0, 2.02, 23.46], [-11.88, -0.04, 24.01], [-9.86, -1.73, 24.33], [-10.94, -0.77, 25.1], [-4.73, 2.3, 25.35], [-11.91, -1.73, 25.98], [-0.96, 0.56, 25.81], [-11.42, 0.29, 6.79], [-9.04, -2.71, 6.55], [-7.62, -1.47, 7.22], [-10.66, 1.57, 7.43], [-6.37, -2.75, 8.2], [-9.69, 1.01, 8.63], [-8.26, -1.16, 9.09], [-9.15, 0.02, 9.78], [-6.85, -2.42, 10.22], [-5.73, -0.65, 10.56], [-7.51, -4.33, 10.73], [-5.45, -3.17, 11.71], [-7.99, -1.5, 11.71], [-11.51, 0.2, 12.14], [-4.52, -2.15, 12.57], [-5.45, -1.03, 13.32], [-8.45, -3.0, 13.72], [-12.17, 0.33, 14.12], [-7.7, -3.85, 14.86], [-6.11, -0.89, 15.29], [-9.64, 0.81, 15.72], [-6.78, -2.83, 15.72], [-4.74, -1.67, 16.8], [-7.27, -0.0, 16.8], [-10.8, 1.7, 17.23], [-8.49, -0.65, 17.66], [-8.7, -4.83, 18.4], [-7.74, -1.5, 18.8], [-6.06, -3.47, 19.2], [-6.99, -2.35, 19.94], [-10.08, 0.61, 20.38], [-8.2, -3.0, 20.82], [-6.06, -1.35, 20.85], [-8.68, -0.17, 21.83], [-11.17, 1.45, 21.98], [-4.65, -2.09, 22.29], [-12.44, 0.84, 22.77], [-7.93, -3.28, 23.45], [-7.19, -0.18, 23.9], [-5.2, -1.87, 24.33], [-6.23, -0.81, 25.03], [-8.59, -3.04, 25.34], [-7.19, -1.66, 26.05], [-10.15, 0.39, 25.96], [-3.9, -0.8, 36.65], [-4.46, 1.3, 33.92], [-2.94, 0.33, 30.81], [-4.63, 0.02, 28.07], [-0.12, 0.09, 36.65], [-9.33, -3.12, 33.92], [-7.82, -4.04, 30.99], [-9.43, -4.39, 28.35], [-10.38, 0.97, 36.65], [-5.55, -2.23, 33.92], [-9.45, 2.18, 30.66], [-6.16, -3.38, 28.1], [-6.6, 1.86, 36.65], [-7.16, 3.95, 33.92], [-5.61, 2.93, 30.92], [-7.31, 2.73, 28.35], [-2.82, 2.74, 36.65], [-12.03, -0.47, 33.92], [-10.5, -1.34, 30.91], [-3.65, 3.47, 28.41], [-7.68, -1.68, 36.65], [-8.25, 0.42, 33.92], [-6.8, -0.53, 30.82], [-8.62, -0.54, 27.96]], "relaxed_positions_A": [[-6.74, 0.29, 6.79], [-9.76, 2.59, 6.55], [-2.94, -1.47, 7.22], [-5.98, 1.57, 7.43], [-7.08, 2.56, 8.2], [-5.01, 1.01, 8.63], [-3.58, -1.16, 9.09], [-4.47, 0.02, 9.78], [-7.57, 2.89, 10.22], [-6.45, 4.66, 10.56], [-8.23, 0.98, 10.73], [-6.17, 2.13, 11.71], [-3.3, -1.5, 11.71], [-6.83, 0.2, 12.14], [-5.24, 3.16, 12.57], [-6.17, 4.28, 13.32], [-9.17, 2.3, 13.72], [-7.49, 0.33, 14.12], [-8.42, 1.45, 14.86], [-6.83, 4.41, 15.29], [-4.96, 0.81, 15.72], [-7.49, 2.48, 15.72], [-5.45, 3.63, 16.8], [-2.59, -0.0, 16.8], [-6.11, 1.7, 17.23], [-3.81, -0.65, 17.66], [-9.42, 0.47, 18.4], [-3.06, -1.5, 18.8], [-6.78, 1.83, 19.2], [-7.7, 2.95, 19.94], [-5.4, 0.61, 20.38], [-8.91, 2.3, 20.8], [-6.77, 3.97, 20.81], [-4.03, -0.16, 21.8], [-6.51, 1.47, 21.94], [-5.38, 3.22, 22.3], [-7.76, 0.8, 22.74], [-8.65, 1.94, 23.48], [-2.63, -0.2, 23.89], [-5.98, 3.54, 24.31], [-1.64, -0.74, 25.04], [-9.24, 2.22, 25.47], [-7.94, 3.72, 26.12], [-5.28, 0.31, 25.65], [-2.05, 0.29, 6.79], [-5.08, 2.59, 6.55], [-12.3, -1.47, 7.22], [-9.94, -3.74, 7.43], [-11.05, -2.75, 8.2], [-8.98, -4.29, 8.63], [-4.29, 4.14, 9.09], [-13.83, 0.02, 9.78], [-11.53, -2.42, 10.22], [-10.41, -0.65, 10.56], [-3.55, 0.98, 10.73], [-10.13, -3.17, 11.71], [-4.02, 3.8, 11.71], [-2.15, 0.2, 12.14], [-9.2, -2.15, 12.57], [-10.13, -1.03, 13.32], [-4.49, 2.3, 13.72], [-2.81, 0.33, 14.12], [-3.74, 1.45, 14.86], [-10.8, -0.89, 15.29], [-8.92, -4.5, 15.72], [-2.81, 2.48, 15.72], [-9.42, -1.67, 16.8], [-11.95, -0.0, 16.8], [-10.08, -3.6, 17.23], [-13.17, -0.65, 17.66], [-4.74, 0.47, 18.4], [-12.42, -1.5, 18.8], [-2.1, 1.83, 19.2], [-3.02, 2.95, 19.94], [-0.72, 0.61, 20.38], [-4.24, 2.31, 20.8], [-10.74, -1.34, 20.82], [-13.37, -0.15, 21.85], [-1.83, 1.45, 21.97], [-9.34, -2.08, 22.29], [-3.13, 0.83, 22.74], [-3.99, 2.02, 23.43], [-11.9, -0.02, 23.99], [-9.86, -1.68, 24.28], [-10.95, -0.74, 25.07], [-4.72, 2.27, 25.37], [-11.91, -1.72, 25.94], [-0.89, 0.53, 25.72], [-11.42, 0.29, 6.79], [-9.04, -2.71, 6.55], [-7.62, -1.47, 7.22], [-10.66, 1.57, 7.43], [-6.37, -2.75, 8.2], [-9.69, 1.01, 8.63], [-8.26, -1.16, 9.09], [-9.15, 0.02, 9.78], [-6.85, -2.42, 10.22], [-5.73, -0.65, 10.56], [-7.51, -4.33, 10.73], [-5.45, -3.17, 11.71], [-7.99, -1.5, 11.71], [-11.51, 0.2, 12.14], [-4.52, -2.15, 12.57], [-5.45, -1.03, 13.32], [-8.45, -3.0, 13.72], [-12.17, 0.33, 14.12], [-7.7, -3.85, 14.86], [-6.11, -0.89, 15.29], [-9.64, 0.81, 15.72], [-6.78, -2.83, 15.72], [-4.74, -1.67, 16.8], [-7.27, -0.0, 16.8], [-10.8, 1.7, 17.23], [-8.49, -0.65, 17.66], [-8.7, -4.83, 18.4], [-7.74, -1.5, 18.8], [-6.06, -3.47, 19.2], [-6.99, -2.35, 19.94], [-10.08, 0.61, 20.38], [-8.21, -3.01, 20.79], [-6.05, -1.34, 20.82], [-8.68, -0.17, 21.79], [-11.19, 1.46, 21.94], [-4.63, -2.11, 22.31], [-12.46, 0.86, 22.76], [-7.96, -3.25, 23.42], [-7.15, -0.2, 23.85], [-5.21, -1.94, 24.29], [-6.2, -0.85, 24.99], [-8.62, -2.99, 25.37], [-7.17, -1.63, 26.04], [-10.18, 0.41, 25.96], [-4.12, -2.08, 36.81], [-4.68, 0.02, 34.08], [-2.8, -0.56, 31.07], [-4.47, -0.24, 27.91], [-0.33, -1.2, 36.81], [-9.54, -4.4, 34.08], [-7.52, -5.11, 31.13], [-9.34, -4.65, 28.22], [-10.6, -0.31, 36.81], [-5.76, -3.52, 34.08], [-9.37, 1.36, 30.87], [-6.2, -3.44, 28.05], [-6.81, 0.57, 36.81], [-7.38, 2.67, 34.08], [-5.54, 1.99, 31.16], [-7.0, 2.69, 28.35], [-3.03, 1.46, 36.81], [-12.24, -1.75, 34.08], [-10.18, -2.39, 31.13], [-3.3, 3.23, 28.33], [-7.9, -2.96, 36.81], [-8.46, -0.87, 34.08], [-6.65, -1.39, 30.94], [-8.59, -0.55, 27.94]], "largest_force_eV_per_A": 0.126}, "notes_on_the_results": {"warnings": ["The joined cell has rearranged, moving an atom of La in La by 2.3 Å, and another search could end elsewhere.", "Relaxation hadn't settled in the joined cell (0.13 eV/Å)."]}, "run_times": ["structure search with the learned potential PET-MAD and D3 (156 atoms): 417 s on 16 vCPUs (AMD EPYC).", "r²SCAN+rVV10 potentials and edges of a bulk crystal in our DFT code (11 atoms): 5 s on 16 vCPUs (AMD EPYC).", "HSE06 band edges of a bulk crystal in our DFT code (11 atoms): 7 s on 16 vCPUs (AMD EPYC).", "r²SCAN+rVV10 relaxation of a slab in our DFT code, 5 runs (24 to 156 atoms): 346 to 4,122 s each on 16 vCPUs (Intel Xeon).", "r²SCAN+rVV10 single point of a slab in our DFT code, 2 runs (24 to 156 atoms): 59 to 2,044 s each on 16 vCPUs (AMD EPYC, Intel Xeon).", "r²SCAN+rVV10 relaxation of a slab in our DFT code (132 atoms): 124 s on 16 vCPUs (Intel Xeon).", "r²SCAN+rVV10 single point of a slab in our DFT code (132 atoms): 206 s on 16 vCPUs (Intel Xeon)."]}